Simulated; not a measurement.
{"material": "Pm-3m NiAl(110) on Pnma GeS(100)", "family": "metals on semiconductors and insulators", "design": {"substrate": "GeS", "film": "NiAl", "fit": 1}, "method": "One abrupt interface between two stoichiometric slabs in vacuum, at 0 K, with the film strained to the substrate. Indices are on the axes of each space group's standard setting. Each crystal was relaxed beforehand in r²SCAN+rVV10 in VASP. The learned potential PET-MAD ranked its faces and endings, and with D3 chose the arrangement, and but for magnetic metals and some other magnets set the film's thinning and inner displacements and each slab's far face, which DFT holds as they are. r²SCAN+rVV10 in our DFT code (PAW, 480 eV, dipole correction) relaxed up to 6 Å on each side of the interface, and the same atoms of each slab alone, for up to three pairs of endings. The values are those of the pair with the highest work of separation less the cost of its two cuts, which is the potential's less what the bare slabs gain in DFT. Band edges are those of the unstrained bulk crystals in HSE06, plus any spin–orbit shift from r²SCAN in VASP, lined up by the atoms' potentials in each slab's middle, and followed to the interface along any field there.", "check_against_measurements": {"summary": "The barriers were compared with published measurements on 249 pairs, whatever face was measured and with a pair's two barriers related by its measured gap, and were 0.45 eV off for electrons and 0.53 for holes (root mean square), with the largest misses on wide gaps. Their differences between two substrates under one metal beat predicting none, though for electrons only narrowly without the gaps of over 5 eV, but those between two metals on one substrate didn't: they were 0.44 eV off against 0.38, though 70% of those measured at 0.2 eV or more had the right sign. The works were compared with those of 62 pairs, mostly from liquid drops on ceramics or glass and then raised by 28% (the median by which the solid metals' calculated surface energies exceed their liquids' measured surface tensions), and were 0.76 J/m² too high on average, most of all on nitrides, SiC and diamond, and their differences were worse than predicting none (1.04 against 0.54 J/m²). The dipole is unchecked. Where two metals' barriers were calculated to differ by 0.65 eV or more, the measured difference was typically a third of that, so a ranking of metals is the calculation's, and may not hold in real contacts. The 25 electron barriers that were calculated at 0.6 eV or less, with 1.5 eV or more for holes, were 0.5 eV too low on average. About a fifth of the library was added after this comparison: most of its magnets, ordered alloys and semimetals, every crystal of over 24 atoms, and those with Pr, Nd or a noble gas. Eleven electron barriers with those metals, seven of them Cr's, were then 0.77 eV off, or 0.43 without Cr on BN, which was 2.2 eV too low. Three more were stopped unfinished.", "properties": {"electron barrier": {"bar": "missed, with an error in a change of substrate of 0.63 eV, against a bar of 0.40 and 1.31 for predicting no change", "least_change_taken_as_resolved": "0.65 eV"}, "hole barrier": {"bar": "missed, with an error in a change of substrate of 0.80 eV, against a bar of 0.40 and 1.71 for predicting no change", "least_change_taken_as_resolved": "0.8 eV"}}, "failed": {"a barrier's change between two metals on one substrate": "an error of 0.44 eV, against a bar of 0.40 and 0.38 for predicting no change", "work of separation": "an error in a change of 1.04 J/m², against a bar of 0.45 and 0.54 for predicting no change"}}, "known_limit": "Against measurements of liquid metals on crystals with a gap, this method's works of separation did worse than predicting no change. They are those of ideal, clean faces, and can be many times the measured ones, above all on diamond, SiC and nitrides.", "warnings": ["Nothing tests how far the two crystals would react in time, or whether this interface could be grown. Other faces, endings or oxygen contents can give very different values."], "substrate": {"formula": "GeS", "space_group": "Pnma", "lattice_lengths_A": [10.519, 3.602, 4.409], "face": "(100)", "cells_in_the_ending": 1, "outer_planes_before_relaxing": "GeS, GeS at 2.5 Å", "on_the_relaxed_bare_face": "each element's outermost atom lies at a depth of 0.0 Å for Ge and 0.3 Å for S", "hse06_gap_eV": 1.69, "r2scan_rvv10_gap_without_spin_orbit_coupling_eV": 1.3, "spin_orbit_coupling_included": true, "bare_ionisation_energy_eV": 5.16, "bare_electron_affinity_eV": 3.47}, "film": {"formula": "NiAl", "space_group": "Pm-3m", "lattice_lengths_A": [2.857, 2.857, 2.857], "face": "(110)", "cells_in_the_ending": 1, "outer_planes_before_relaxing": "NiAl, NiAl at 2.0 Å", "on_the_relaxed_bare_face": "each element's outermost atom lies at a depth of 0.0 Å for Al and 0.2 Å for Ni", "note": "The lattice lengths are the unstrained crystal's, and the bare levels the strained film's.", "bare_work_function_eV": 4.87}, "fit": "7 cells of NiAl(110) on 5 of GeS(100), with [2-21] along [02-1], in 79.4 Å² and 184 atoms; the film is strained by +2.4% and −4.0% in the plane and +1.1% along its normal", "values": {"electron_barrier_eV": 1.0, "hole_barrier_eV": 0.69, "work_of_separation_J_per_m2": 0.71, "shortest_distance_across_A": 2.35, "interface_dipole_eV": 0.4}, "standard_errors": {}, "definitions": {"electron_barrier_eV": "The substrate's conduction edge less the Fermi level.", "hole_barrier_eV": "The Fermi level less the substrate's valence edge.", "work_of_separation_J_per_m2": "The energy to part the interface into two relaxed slabs, with the film still strained.", "shortest_distance_across_A": "The shortest distance between an atom of the substrate and one of the film.", "interface_dipole_eV": "How far joining raises the film's levels against the substrate's, from where a common vacuum level puts them."}, "search": ["the learned potential PET-MAD, with D3's dispersion, relaxed 32 placings, and has a work of separation of 0.83 J/m² for this one", "GeS ends, before relaxing and in one cell of its face, in GeS, GeS at 2.5 Å", "NiAl ends, before relaxing and in one cell of its face, in NiAl, NiAl at 2.0 Å"], "other_endings": [], "bonding": "shortest distance across 2.35 Å (Ni–Ge, the film's atom first); contacts within 1.17 times their covalent radii and 0.7 Å of both atoms' shortest: Ni–Ge 5.0 per nm² at 2.35–2.77 Å, Ni–S 1.3 per nm² at 2.48 Å", "structure": {"cell_A": [[-7.204, 4.409, 0.0], [-3.602, -8.819, 0.0], [0.0, 0.0, 50.4]], "symbols": "Ge S S Ge Ge S S Ge Ge S S Ge Ge S S Ge Ge S S Ge Ge S S Ge Ge S S Ge Ge S S Ge Ge S S Ge Ge S S Ge Ge S S Ge Ge S S Ge Ge S S Ge Ge S S Ge Ge S S Ge Ge S S Ge Ge S S Ge Ge S S Ge Ge S S Ge Ge S S Ge Ge S S Ge Ge S S Ge Ge S S Ge Ge S S Ge Ge S S Ge Ni Al Ni Al Ni Al Ni Al Ni Al Ni Al Ni Al Ni Al Ni Al Ni Al Ni Al Ni Al Ni Al Ni Al Ni Al Ni Al Ni Al Ni Al Ni Al Ni Al Ni Al Ni Al Ni Al Ni Al Ni Al Ni Al Ni Al Ni Al Ni Al Ni Al Ni Al Ni Al Ni Al Ni Al Ni Al Ni Al Ni Al Ni Al Ni Al Ni Al Ni Al Ni Al", "substrate_atoms": 100, "positions_from_the_learned_potential_A": [[-4.5, -1.76, 6.89], [-6.3, -0.16, 7.2], [-4.5, -2.35, 9.23], [-6.3, -3.95, 9.53], [-4.5, -0.58, 12.25], [-6.3, -2.17, 12.55], [-4.5, -4.38, 14.62], [-6.3, -2.78, 14.91], [-4.5, -1.63, 17.51], [-6.3, -0.03, 17.81], [-4.5, -2.24, 19.88], [-6.3, -3.83, 20.17], [-4.5, -0.58, 22.77], [-6.3, -2.17, 23.07], [-4.5, -4.38, 25.14], [-6.3, -2.78, 25.43], [-4.46, -1.72, 28.11], [-6.33, -0.18, 28.32], [-4.53, -2.25, 30.52], [-6.31, -3.89, 30.83], [-4.5, 2.65, 6.89], [-9.9, -4.57, 7.2], [-4.5, 2.06, 9.23], [-6.3, 0.46, 9.53], [-8.1, -4.99, 12.25], [-6.3, 2.24, 12.55], [-4.5, 0.03, 14.62], [-6.3, 1.63, 14.91], [-8.1, -6.03, 17.51], [-9.91, -4.44, 17.81], [-4.5, 2.17, 19.88], [-6.3, 0.58, 20.17], [-8.1, -4.99, 22.77], [-6.3, 2.24, 23.07], [-4.5, 0.03, 25.14], [-6.3, 1.63, 25.43], [-4.5, 2.7, 28.0], [-9.92, -4.56, 28.45], [-4.58, 2.08, 30.37], [-6.34, 0.43, 30.7], [-0.9, -1.76, 6.89], [-2.7, -0.16, 7.2], [-8.1, 2.06, 9.23], [-2.7, -3.95, 9.53], [-0.9, -0.58, 12.25], [-2.7, -2.17, 12.55], [-8.1, 0.03, 14.62], [-2.7, -2.78, 14.91], [-0.9, -1.63, 17.51], [-2.7, -0.03, 17.81], [-8.1, 2.17, 19.88], [-2.7, -3.83, 20.17], [-0.9, -0.58, 22.77], [-2.7, -2.17, 23.07], [-8.1, 0.03, 25.14], [-2.7, -2.78, 25.43], [-0.92, -1.69, 28.17], [-2.69, -0.12, 28.54], [-8.07, 2.13, 30.59], [-2.68, -3.79, 30.96], [-4.5, -6.17, 6.89], [-6.3, -4.57, 7.2], [-4.5, -6.76, 9.23], [-2.7, 0.46, 9.53], [-4.5, -4.99, 12.25], [-6.3, -6.58, 12.55], [-0.9, 0.03, 14.62], [-2.7, 1.63, 14.91], [-4.5, -6.03, 17.51], [-6.3, -4.44, 17.81], [-4.5, -6.64, 19.88], [-2.7, 0.58, 20.17], [-4.5, -4.99, 22.77], [-6.3, -6.58, 23.07], [-0.9, 0.03, 25.14], [-2.7, 1.63, 25.43], [-4.48, -6.15, 28.27], [-6.28, -4.57, 28.39], [-4.45, -6.74, 30.76], [-2.76, 0.66, 30.99], [-8.11, -1.76, 6.89], [-2.7, -4.57, 7.2], [-8.1, -2.35, 9.23], [-9.9, -3.95, 9.53], [-8.1, -0.58, 12.25], [-2.7, -6.58, 12.55], [-8.1, -4.38, 14.62], [-9.91, -2.78, 14.91], [-8.1, -1.63, 17.51], [-2.7, -4.44, 17.81], [-8.1, -2.24, 19.88], [-9.91, -3.83, 20.17], [-8.1, -0.58, 22.77], [-2.7, -6.58, 23.07], [-8.1, -4.38, 25.14], [-9.91, -2.78, 25.43], [-8.14, -1.77, 28.1], [-2.7, -4.58, 28.56], [-8.08, -2.35, 30.52], [-9.78, -4.06, 30.93], [-3.42, -7.76, 43.37], [-6.76, 2.95, 43.51], [-9.33, -4.93, 41.38], [-0.84, 0.11, 41.43], [-3.42, -7.76, 39.39], [-6.76, 2.95, 39.38], [-9.33, -4.92, 37.33], [-0.84, 0.11, 37.36], [-3.41, -7.75, 35.36], [-6.76, 2.96, 35.26], [-9.37, -4.8, 33.18], [-0.86, 0.1, 33.38], [-1.87, -0.83, 43.37], [-1.61, -3.35, 43.51], [-7.79, 2.0, 41.38], [-2.9, -1.78, 41.43], [-1.87, -0.83, 39.39], [-1.62, -3.35, 39.38], [-7.79, 2.01, 37.33], [-2.9, -1.78, 37.37], [-1.88, -0.83, 35.37], [-1.61, -3.34, 35.28], [-7.79, 2.04, 33.23], [-2.92, -1.78, 33.36], [-4.45, 2.32, 43.37], [-4.19, -0.2, 43.51], [-3.16, 0.74, 41.38], [-5.48, 1.37, 41.43], [-4.45, 2.32, 39.39], [-4.19, -0.2, 39.38], [-3.16, 0.73, 37.35], [-5.47, 1.38, 37.36], [-4.44, 2.32, 35.35], [-4.2, -0.21, 35.31], [-3.16, 0.68, 33.29], [-5.47, 1.4, 33.31], [-3.93, -2.72, 43.37], [-3.67, -5.24, 43.51], [-2.64, -4.3, 41.38], [-4.96, -3.67, 41.43], [-3.93, -2.72, 39.39], [-3.67, -5.24, 39.38], [-2.64, -4.3, 37.33], [-4.97, -3.68, 37.36], [-3.93, -2.76, 35.37], [-3.69, -5.25, 35.28], [-2.64, -4.28, 33.22], [-4.97, -3.69, 33.35], [-6.5, 0.43, 43.37], [-6.25, -2.09, 43.51], [-5.22, -1.15, 41.38], [-7.53, -0.52, 41.43], [-6.5, 0.43, 39.39], [-6.25, -2.09, 39.38], [-5.22, -1.15, 37.35], [-7.53, -0.51, 37.36], [-6.5, 0.45, 35.36], [-6.25, -2.09, 35.3], [-5.22, -1.17, 33.33], [-7.52, -0.49, 33.27], [-5.99, -4.61, 43.37], [-5.73, -7.13, 43.51], [-4.7, -6.19, 41.38], [-7.02, -5.56, 41.43], [-5.99, -4.61, 39.39], [-5.73, -7.13, 39.38], [-4.7, -6.19, 37.33], [-7.02, -5.56, 37.36], [-6.0, -4.64, 35.35], [-5.73, -7.13, 35.29], [-4.72, -6.23, 33.2], [-7.04, -5.54, 33.25], [-8.56, -1.46, 43.37], [-8.3, -3.98, 43.51], [-7.28, -3.04, 41.38], [-9.59, -2.41, 41.43], [-8.56, -1.46, 39.39], [-8.31, -3.98, 39.38], [-7.28, -3.04, 37.35], [-9.59, -2.4, 37.36], [-8.56, -1.42, 35.35], [-8.3, -3.98, 35.28], [-7.26, -3.0, 33.3], [-9.58, -2.35, 33.36]], "relaxed_positions_A": [[-4.5, -1.76, 6.89], [-6.3, -0.16, 7.2], [-4.5, -2.35, 9.23], [-6.3, -3.95, 9.53], [-4.5, -0.58, 12.25], [-6.3, -2.17, 12.55], [-4.5, -4.38, 14.62], [-6.3, -2.78, 14.91], [-4.5, -1.63, 17.51], [-6.3, -0.03, 17.81], [-4.5, -2.24, 19.88], [-6.3, -3.83, 20.17], [-4.5, -0.58, 22.77], [-6.3, -2.17, 23.07], [-4.5, -4.38, 25.14], [-6.3, -2.78, 25.43], [-4.46, -1.67, 28.02], [-6.33, -0.13, 28.26], [-4.49, -2.19, 30.43], [-6.31, -3.74, 30.84], [-4.5, 2.65, 6.89], [-9.9, -4.57, 7.2], [-4.5, 2.06, 9.23], [-6.3, 0.46, 9.53], [-8.1, -4.99, 12.25], [-6.3, 2.24, 12.55], [-4.5, 0.03, 14.62], [-6.3, 1.63, 14.91], [-8.1, -6.03, 17.51], [-9.91, -4.44, 17.81], [-4.5, 2.17, 19.88], [-6.3, 0.58, 20.17], [-8.1, -4.99, 22.77], [-6.3, 2.24, 23.07], [-4.5, 0.03, 25.14], [-6.3, 1.63, 25.43], [-4.51, 2.76, 27.96], [-9.92, -4.51, 28.37], [-4.58, 2.12, 30.34], [-6.36, 0.48, 30.63], [-0.9, -1.76, 6.89], [-2.7, -0.16, 7.2], [-8.1, 2.06, 9.23], [-2.7, -3.95, 9.53], [-0.9, -0.58, 12.25], [-2.7, -2.17, 12.55], [-8.1, 0.03, 14.62], [-2.7, -2.78, 14.91], [-0.9, -1.63, 17.51], [-2.7, -0.03, 17.81], [-8.1, 2.17, 19.88], [-2.7, -3.83, 20.17], [-0.9, -0.58, 22.77], [-2.7, -2.17, 23.07], [-8.1, 0.03, 25.14], [-2.7, -2.78, 25.43], [-0.93, -1.64, 28.06], [-2.7, -0.08, 28.44], [-8.08, 2.17, 30.5], [-2.67, -3.78, 30.91], [-4.5, -6.17, 6.89], [-6.3, -4.57, 7.2], [-4.5, -6.76, 9.23], [-2.7, 0.46, 9.53], [-4.5, -4.99, 12.25], [-6.3, -6.58, 12.55], [-0.9, 0.03, 14.62], [-2.7, 1.63, 14.91], [-4.5, -6.03, 17.51], [-6.3, -4.44, 17.81], [-4.5, -6.64, 19.88], [-2.7, 0.58, 20.17], [-4.5, -4.99, 22.77], [-6.3, -6.58, 23.07], [-0.9, 0.03, 25.14], [-2.7, 1.63, 25.43], [-4.5, -6.13, 28.25], [-6.29, -4.55, 28.41], [-4.46, -6.76, 30.76], [-2.8, 0.64, 30.95], [-8.11, -1.76, 6.89], [-2.7, -4.57, 7.2], [-8.1, -2.35, 9.23], [-9.9, -3.95, 9.53], [-8.1, -0.58, 12.25], [-2.7, -6.58, 12.55], [-8.1, -4.38, 14.62], [-9.91, -2.78, 14.91], [-8.1, -1.63, 17.51], [-2.7, -4.44, 17.81], [-8.1, -2.24, 19.88], [-9.91, -3.83, 20.17], [-8.1, -0.58, 22.77], [-2.7, -6.58, 23.07], [-8.1, -4.38, 25.14], [-9.91, -2.78, 25.43], [-8.15, -1.71, 28.02], [-2.72, -4.55, 28.49], [-8.12, -2.29, 30.42], [-9.78, -4.07, 30.89], [-3.41, -7.75, 43.4], [-6.75, 2.96, 43.54], [-9.33, -4.92, 41.41], [-0.84, 0.12, 41.46], [-3.41, -7.75, 39.42], [-6.76, 2.96, 39.41], [-9.33, -4.92, 37.37], [-0.83, 0.13, 37.36], [-3.41, -7.73, 35.32], [-6.75, 2.97, 35.28], [-9.34, -4.77, 33.24], [-0.84, 0.09, 33.36], [-1.87, -0.82, 43.4], [-1.61, -3.34, 43.54], [-7.78, 2.01, 41.41], [-2.9, -1.77, 41.46], [-1.87, -0.82, 39.42], [-1.61, -3.34, 39.41], [-7.78, 2.02, 37.35], [-2.9, -1.77, 37.38], [-1.88, -0.82, 35.36], [-1.61, -3.33, 35.29], [-7.79, 2.03, 33.27], [-2.92, -1.77, 33.34], [-4.44, 2.33, 43.4], [-4.18, -0.19, 43.54], [-3.15, 0.75, 41.41], [-5.47, 1.38, 41.46], [-4.44, 2.33, 39.42], [-4.18, -0.19, 39.41], [-3.15, 0.76, 37.39], [-5.47, 1.38, 37.39], [-4.44, 2.33, 35.39], [-4.19, -0.19, 35.36], [-3.15, 0.68, 33.31], [-5.45, 1.4, 33.32], [-3.92, -2.71, 43.4], [-3.67, -5.23, 43.54], [-2.64, -4.29, 41.41], [-4.95, -3.66, 41.46], [-3.92, -2.71, 39.42], [-3.67, -5.23, 39.41], [-2.64, -4.28, 37.35], [-4.96, -3.66, 37.38], [-3.93, -2.73, 35.38], [-3.68, -5.24, 35.26], [-2.62, -4.24, 33.22], [-4.95, -3.68, 33.35], [-6.5, 0.44, 43.4], [-6.24, -2.08, 43.54], [-5.21, -1.14, 41.41], [-7.53, -0.51, 41.46], [-6.5, 0.44, 39.42], [-6.24, -2.08, 39.41], [-5.21, -1.14, 37.4], [-7.53, -0.49, 37.38], [-6.51, 0.45, 35.36], [-6.25, -2.09, 35.37], [-5.22, -1.17, 33.45], [-7.5, -0.49, 33.27], [-5.98, -4.6, 43.4], [-5.72, -7.12, 43.54], [-4.7, -6.18, 41.41], [-7.01, -5.55, 41.46], [-5.98, -4.6, 39.42], [-5.73, -7.12, 39.41], [-4.7, -6.17, 37.34], [-7.01, -5.55, 37.39], [-6.0, -4.62, 35.36], [-5.73, -7.12, 35.29], [-4.7, -6.25, 33.18], [-7.04, -5.56, 33.3], [-8.56, -1.45, 43.4], [-8.3, -3.97, 43.54], [-7.27, -3.03, 41.41], [-9.59, -2.4, 41.46], [-8.56, -1.45, 39.42], [-8.3, -3.97, 39.41], [-7.28, -3.03, 37.4], [-9.59, -2.39, 37.37], [-8.55, -1.41, 35.36], [-8.3, -3.97, 35.32], [-7.24, -3.02, 33.35], [-9.55, -2.33, 33.33]], "largest_force_eV_per_A": 0.044}, "run_times": ["structure search with the learned potential PET-MAD and D3 (184 atoms): 388 s on 16 vCPUs (AMD EPYC).", "r²SCAN+rVV10 potentials and edges of a bulk crystal in our DFT code (8 atoms): 6 s on 16 vCPUs (Intel Xeon).", "HSE06 band edges of a bulk crystal in our DFT code (8 atoms): 6 s on 16 vCPUs (AMD EPYC).", "r²SCAN+rVV10 relaxation of a slab in our DFT code, 3 runs (84 to 184 atoms): 127 to 482 s each on 16 vCPUs (AMD EPYC, Intel Xeon).", "r²SCAN+rVV10 single point of a slab in our DFT code (184 atoms): 376 s on 60 vCPUs (Intel Xeon).", "r²SCAN+rVV10 single point of a slab in our DFT code, 2 runs (84 to 100 atoms): 47 to 128 s each on 16 vCPUs (AMD EPYC)."]}